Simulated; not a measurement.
{"reaction": "Hf(N(CH3)2)4 + HI → Hf(N(CH3)2)3I + HN(CH3)2", "what": "Protolysis in the gas: the I of HI takes the place of N(CH3)2 on Hf, and that leaves with its H.", "about": "One reaction of two uncharged molecules in the gas. The first is a precursor for atomic layer or chemical vapour deposition, a fragment of one or the product of its earlier exchanges, and the other a co-reactant, etchant, by-product or radical that it may meet. Such reactions run where doses overlap, and are only analogues of those on a surface. The reaction was listed by rule, so the same pair may react faster in another way, and its molecules may never have been made. Each is taken as a monomer, though some, such as BH3 and many of Al's, dimerise. Formulas show which atoms are joined, and no multiple bonds.", "method": {"program": "PySCF 2.15.1, in Gaussian basis sets with density fitting. Elements beyond Kr have scalar-relativistic core potentials, and lighter ones no relativity.", "search": "The learned potential OrbMol-v2 searched each molecule's shapes, conformers and spins. It sought the path from random guesses with the bonds half made, and by drawing the free molecules together, and followed each saddle down on both sides. Isomers of one complex are taken to interconvert freely.", "structures": "The lowest few forms of each molecule and the lowest path's saddles were relaxed in ωB97X-D3(BJ), in def2-TZVP with def2-SVP on C and H. So were that path's intermediates, and the reactants' complex and the deepest one where the potential binds them by over 34 kJ/mol, in one whole spin. That functional also gave the harmonic vibrations (by finite differences), the dipoles, the Mayer bond orders and the Hirshfeld charges, whose free atoms are spherical, spin-restricted Hartree–Fock ones.", "energies": "Single points on those structures in def2-TZVPD, with no counterpoise correction. ωB97M-V is the main method, and each molecule has the spin that is lowest in it. Open shells are unrestricted, and so is a singlet saddle, pair's complex or molecule with a partly filled d shell, where ωB97X-D3(BJ) finds that lower. Those states were tested for stability only in that functional, from which the others start. The d⁰ molecules of Cr, Ru and Os were tested too, unless a doubt says otherwise, but are taken as open shells only where all four functionals prefer that by 8 kJ/mol or more, since exact exchange favours it. Other singlet molecules are restricted and untested. r²SCAN has no exact exchange, and usually puts barriers too low. Spin–orbit coupling is left out, but for the levels of free O, OH and halogen atoms, which are from separate first-order PBE0 runs in our DFT code.", "thermal_terms": "Ideal gases at 1 bar, of rigid rotors with unscaled harmonic vibrations, each in one conformer. The entropy of modes under about 100 cm⁻¹ is damped by Grimme's formula. All the methods share these terms.", "rates": "Transition-state theory from the free reactants over each saddle, with Eckart's tunnelling. That is in series with their meeting, as hard spheres 5 Å across, and with the products' parting, by detailed balance with such a meeting (or for a single product, with its falling apart at kT/h). They're forward rates, in the limit of high pressure, with any complex in a steady state. An error of 10 kJ/mol changes one eightfold at 300 °C. The shared entropies' error can be tenfold too, and isn't in the spread."}, "known_errors": ["Against measurements on small molecules, ωB97M-V missed three of our five marks. Its reaction enthalpies are off by 7 kJ/mol on average (8%) in 27 cases with no transition metal, which passed, and by 20 (24%) in 14 with one, which missed. Its 16 rates of abstraction are off threefold on average, which passed. Its 12 other rates are off twentyfold, and their changes between like cases by 106%, which missed. The worst are its only two of transition metals: Ti(NMe2)4 with NH3 is ten million times too slow, for no known reason, and Fe(CO)4 with H2, which changes spin, 20,000 times too fast. Its 20 activation energies are off by 7 kJ/mol (42%), which missed. In that order CCSD(T), which lacks that Ti case, is off by 6%, 16%, elevenfold, eightfold and 21%. Four more cases have no calculated rate. Nearly all the rates are of silanes and germanes, and none is of Mo, W, Ru, Rh or Ir, nor of an exchange between centres, a silylation, an addition to an oxo or a transfer of O.", "In 47 random cases with a rate, most of them small, a separate search from other random starts gave one over ten times higher in 1 (2%), by 300,000 times, and over ten times lower in 2.", "DFT refines only the potential's lowest saddle for a stage, unless that fails. "], "molecules": {"Hf(N(CH3)2)4": {"spin": "singlet", "reacting_bonds": ["Hf–N 2.05 Å, order 1.04"], "charges_e": ["Hf +0.70"], "dipole_D": 0.01, "symmetry_number": 2}, "HI": {"spin": "singlet", "reacting_bonds": ["H–I 1.61 Å, order 0.99"], "dipole_D": 0.51, "symmetry_number": 1}, "Hf(N(CH3)2)3I": {"spin": "singlet", "reacting_bonds": ["Hf–I 2.74 Å, order 0.99"], "charges_e": ["Hf +0.60"], "dipole_D": 3.6, "symmetry_number": 3}, "HN(CH3)2": {"spin": "singlet", "reacting_bonds": ["H–N 1.01 Å, order 0.98"], "dipole_D": 1.07, "symmetry_number": 1}}, "reaction_enthalpy_at_298_K_kJ_mol": {"ωB97M-V": -109.3, "PW6B95-D3(BJ)": -116.0, "PBE0-D3(BJ)": -114.9, "r²SCAN-D4": -111.8, "range": "6.7 kJ/mol, 6% of their mean size", "signs": "agree"}, "of_which_zero_point_kJ_mol": 20.8, "reaction_entropy_at_298_K_J_mol_K": 8.9, "ωB97M-V_reaction_free_energy_at_1_bar_kJ_mol": {"100 °C": -113.2, "200 °C": -114.8, "300 °C": -116.3, "400 °C": -117.7}, "paths": [{"whole_spin": "singlet", "tries": 88, "path": "The lowest found. A lower one may exist.", "stages": [{"no_barrier": "On the potential the free reactants can fall together into the products' complex with no barrier. ωB97X-D3(BJ) single points at 19 places on that approach, from +7 to -205 kJ/mol over those molecules in their lowest spins, show none over 4 kJ/mol, though one between two of them wouldn't show, and that functional and basis tend to bind more than ωB97M-V does."}], "lowest_complexes_found": [{"what": "the products' complex", "enthalpy_over_the_free_reactants_at_298_K_kJ_mol": {"ωB97M-V": -177.3, "PW6B95-D3(BJ)": -178.1, "PBE0-D3(BJ)": -175.6, "r²SCAN-D4": -170.0, "range": "8.1 kJ/mol, 5% of their mean size", "signs": "agree"}, "entropy_at_298_K_J_mol_K": -165.6, "parting": ["Hf–N 2.50 Å, order 0.29", "H–I 3.21 Å, order 0.00"], "forming": ["Hf–I 2.79 Å, order 0.94", "H–N 1.02 Å, order 0.94"], "charge_on_the_first_reactants_atoms_e": 0.14}]}], "rates": {"no_saddle": "The methods enter only by the reaction's free energy, so their agreement says nothing of the rate's error.", "°C": [100, 200, 300, 400], "log10_rate_constant_cm3_per_molecule_and_s": {"hard spheres": [-9.6, -9.6, -9.5, -9.5]}, "ωB97M-V_log10_chance_per_collision": [0.0, 0.0, 0.0, 0.0], "ωB97M-V_limited_at_300_°C_by": "the reactants' meeting, so this is only a ceiling, and the need to line up can make the real rate far lower"}, "run_times": ["search over shapes, conformers and spins, with the learned potential OrbMol-v2, 2 runs (29 to 37 atoms): 77 to 169 s each on 16 vCPUs (AMD EPYC, Intel Xeon).", "ωB97X-D3(BJ) relaxations and vibrations, and single points in four functionals, in PySCF, 2 runs (29 to 37 atoms): 2,295 to 4,979 s each on 16 vCPUs (AMD EPYC, Intel Xeon).", "search over shapes, conformers and spins, with the learned potential OrbMol-v2, 2 runs (2 to 10 atoms): 7 to 25 s each on 4 vCPUs (AMD EPYC, Intel Xeon).", "ωB97X-D3(BJ) relaxations and vibrations, and single points in four functionals, in PySCF, 2 runs (2 to 10 atoms): 11 to 95 s each on 4 vCPUs (AMD EPYC).", "search for a reaction's path, with the learned potential OrbMol-v2 (39 atoms): 2,673 s on 16 vCPUs (AMD EPYC).", "ωB97X-D3(BJ) single points along a path, in PySCF (39 atoms): 924 s on 32 vCPUs (AMD EPYC).", "ωB97X-D3(BJ) relaxation of a complex, its vibrations, and single points in four functionals, in PySCF (39 atoms): 4,172 s on 32 vCPUs (AMD EPYC)."]}